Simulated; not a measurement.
{"formula": "Ca2TiO4", "space_group": "Pnma", "property": "pair of antisites", "of": {"defect": "Ca and Ti on each other's sites", "charge": 0}, "method": {"name": "r²SCAN supercell, relaxed in a fixed cell", "program": "dft", "known_error": "It wasn't checked against measurement; in our tests larger cells changed it by up to 0.52 eV, and may change it by more where the two atoms aren't neighbours or leave their sites."}, "notes": ["Two nearby atoms of unlike elements, from among Ca and Ti, were exchanged in a supercell of 112 atoms that repeats every 12.7 Å, and all atoms were relaxed in the fixed cell.", "Only the neutral defect was calculated, though in a crystal with a gap a charged one may cost less.", "An element's sites are numbered in the order in which the structure lists them.", "The remaining notes are on the crystal's structure and ground state.", "In a wide-gap oxide of Ti, V, Nb, Ta, Mo or W, the gap in r²SCAN is typically 0 to 15% below the measured edge of absorption, by our tests."], "structure": {"cell": {"a": 11.356, "b": 6.754, "c": 5.39}, "sites": [["Ca", "4a", 0, 0, 0], ["Ca", "4c", 0.2223, 0.25, 0.4929], ["Ti", "4c", 0.4038, 0.25, 0.9351], ["O", "4c", 0.0479, 0.25, 0.7152], ["O", "4c", 0.4071, 0.25, 0.2755], ["O", "8d", 0.1633, 0.5397, 0.2802]], "relaxed_in": "r²SCAN", "starting_structure": "a guess, made by putting other elements into another crystal's structure, and relaxing or resizing it with learned potentials"}, "values": {"energy_to_exchange_two_nearby_atoms_eV": 2.53}, "ground_state": {"method": "r²SCAN", "program": "dft", "energy_above_hull_meV_per_atom": 0, "magnetic_order": "none"}, "notes_on_the_results": {"notes": ["The cheapest pair is Ca1–Ti (3.09 Å), whose exchange takes 2.53 eV.", "The mean distance to the atoms that were nearest to each site goes from 2.36 to 2.05 Å with Ti on Ca1's site (6 O, which end at 1.80 to 2.37 Å) and from 1.82 to 2.21 Å with Ca on Ti's site (4 O, which end at 2.09 to 2.32 Å). Those atoms are each site's nearest before the swap, and needn't be so afterwards. The distances that shorten by 0.4 Å or more, to under 3.6 Å, are 2 O–Ti from 2.38 to 1.82 Å, 1 O–O from 3.18 to 2.77 Å, 2 O–O from 3.47 to 2.85 Å, 1 O–O from 3.85 to 2.95 Å, 1 O–O from 3.43 to 2.96 Å, 1 O–O from 3.52 to 3.10 Å and 1 more, which may include new bonds. One O atom moves by 0.7 Å.", "The crystal's gap in r²SCAN is 4.76 eV, and the swap leaves 8.0 electrons in it, about 0.5 eV above the valence band, and 4.0 empty states in it, about 4.2 eV above the valence band. Further empty levels lie down to about 0.2 eV under the conduction band, and further filled levels lie up to about 0.3 eV above the valence band.", "A learned potential (PET-OMat) gave DFT its first guesses, and found no other low minimum by pushing the atoms around this pair, leaving aside any in which it goes back. Also relaxed: Ca2–Ti (3.15 Å), 0.90 eV higher."]}, "run_times": {"this_property": ["The learned potential PET-OMat, relaxations of a supercell with an antisite pair (112 atoms, 2 defect positions): 73 s on 16 vCPUs (AMD EPYC).", "r²SCAN relaxation in a fixed cell, 3 runs (112 atoms, 4 k-points, 5 steps): 33 to 38 s each on 16 vCPUs (AMD EPYC), summing to 1.8 min.", "r²SCAN single point, 5 runs (112 atoms): from 47 s (4 k-points, spin-polarised) to 87 s (16 k-points) on 16 vCPUs (AMD EPYC), summing to 4.9 min.", "r²SCAN single point, 2 runs (28 atoms): 14 s (16 k-points) and 24 s (64 k-points) on 4 vCPUs (AMD EPYC).", "Together these used 2.2 vCPU-hours.", "Its runs, timed or not, include those on the perfect crystal."]}}